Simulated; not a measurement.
{"formula": "Cs2LiAcCl6", "space_group": "Fm-3m", "property": "orbital make-up of the electronic states", "method": {"name": "r²SCAN+rVV10, with Löwdin's projections of the states", "program": "our DFT code", "known_error": "In our tests on 61 crystals, our DFT code and VASP agreed within 0.05 eV on a centre and 1 point on a share nine times in ten, but another choice of orbitals often changes a share by 10 to 60% of itself, and typically moves a centre by 0.1 eV, or by 0.3 for an early metal's d and 0.7 for a metal's p."}, "notes": ["Our DFT code projects the states on free atoms' orbitals, made orthogonal by Löwdin's method, and our own script averages over energy, so counts and shares are approximate.", "A shell's centre is the mean energy of the middle 80% of its filled states, over all its element's atoms, and its marks are the means around their 10% and 90% points. Its count includes its share of the bonds, so a formally empty shell has one too.", "Energies are from the valence-band top, and states are counted down to −12 eV, or −17 for Cs 5p, Ac 6d and Cl 3p. A shell may have gaps between its marks, so its centre is a mean and needn't be a level. Weight in a distant band can pull a mark far out, and the centre too.", "The shares of the highest filled and the lowest empty state are means over any states that are degenerate with them. Those within 0.3 eV can differ, since a flatter band nearby can outweigh that state.", "The rest of the states lies in shells that aren't named, such as most elements' outer s, or in no orbital, as between the atoms. At the lowest empty state it is so large that the named shells are a poor description. Most metals' empty p shells aren't projected on, so their neighbours' counts and shares take in part of that weight.", "The empty d shell of Cs isn't projected on, so the other atoms' shares take in part of that weight.", "The d shell of Ac is wide enough to take in part of the neighbours' states, so its weight in the filled states can be too high.", "The f shell of Ac is empty in the free atom, so its count is mixed in from other states, and its weight in the filled states depends much on the projection.", "These states are calculated without spin–orbit coupling, which would split Cs 5p.", "The remaining notes are on the crystal's structure and ground state.", "The gap of a halide in r²SCAN+rVV10 is typically 25 to 35% too narrow, by our tests."], "values": {"filled_shells": {"Cs 5p": {"electrons_per_atom": 6.0, "centre_eV": -6.0, "lower_mark_eV": -6.1, "upper_mark_eV": -6.0}, "Ac 6d": {"electrons_per_atom": 1.7, "centre_eV": null, "lower_mark_eV": null, "upper_mark_eV": -0.8}, "Ac 5f": {"electrons_per_atom": 0.5, "centre_eV": -0.94, "lower_mark_eV": -6.7, "upper_mark_eV": -0.3}, "Cl 3p": {"electrons_per_atom": 5.6, "centre_eV": -0.9, "lower_mark_eV": -1.9, "upper_mark_eV": -0.2}}, "shares_within_0.3_eV_of_the_valence_band_top_percent": {"Cl 3p": 97, "Ac 5f": 1, "the rest": 2}, "shares_within_0.3_eV_of_the_conduction_band_bottom_percent": {"Ac 6d": 70, "Cl 3p": 9, "the rest": 21}, "shares_of_the_highest_filled_state_percent": {"Cl 3p": 100}, "shares_of_the_lowest_empty_state_percent": {"Cl 3p": 1, "the rest": 99}}, "structure": {"cell": {"a": 10.767}, "sites": [["Cs", "8c", 0.25, 0.25, 0.25], ["Li", "4a", 0, 0, 0], ["Ac", "4b", 0.5, 0.5, 0.5], ["Cl", "24e", 0.2362, 0, 0]], "relaxed_in": "r²SCAN+rVV10", "starting_structure": "a guess, made by putting other elements into another crystal's structure, and relaxing or resizing it with learned potentials"}, "ground_state": {"method": "r²SCAN+rVV10", "program": "our DFT code", "energy_above_hull_meV_per_atom": 44, "magnetic_order": "none"}, "notes_on_the_results": {"notes": ["Part of Ac 6d lies far down, among the s bands, which pull its lower mark down to −13.2 eV, and can pull its centre too, which comes out at −3.75 eV, so neither is given as a value.", "The highest energy at which Cs 5p holds most of the states is −5.90 eV, and the next band begins 3.35 eV above that."]}, "run_times": {"this_property": ["Our DFT code, r²SCAN+rVV10 single point with density of states (10 atoms, 4×4×4 k-mesh, 9×9×9 k-mesh for the density of states): 18 s on 16 vCPUs (Intel Xeon)."]}}